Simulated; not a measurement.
{"material": "Pm-3m PbTiO₃(110) on I-42d CuInS₂(110)", "family": "junctions of semiconductors and insulators", "design": {"substrate": "CuInS2", "film": "PbTiO3 Pm-3m", "fit": 1}, "method": "One abrupt interface between two stoichiometric slabs in vacuum, at 0 K, with the film strained to the substrate. Each crystal was relaxed beforehand in r²SCAN+rVV10 in VASP. The learned potential PET-MAD ranked its faces and endings, and with D3 chose the arrangement, and but for a ferromagnet set the film's thinning and inner displacements and each slab's far face, which DFT holds as they are. r²SCAN+rVV10 in our DFT code (PAW, 480 eV, dipole correction) relaxed up to 6 Å on each side of the interface, and the same atoms of each slab alone, for up to three pairs of endings. The values are those of the pair with the highest work of separation less what its two cuts cost in the potential. Band edges are those of the unstrained bulk crystals in HSE06, plus any spin–orbit shift from r²SCAN in VASP, lined up by the atoms' potentials in each slab's middle, and followed to the interface along any field there.", "check_against_measurements": {"summary": "The valence offsets were compared with published measurements on 103 pairs, whatever face was measured, and the conduction offsets on 40, many of them derived from measured gaps. They were 0.91 and 0.93 eV off (root mean square). Half of the valence offsets were within 0.38 eV, but 19 missed by over 1 eV, and the worst by 3.9 eV. Sorted afterwards, those with a face that is said to be made neutral by a partly filled plane, or with a warning of a field, did no better than predicting no change, and those with a gap of over 6 eV were about 1.2 eV off. The work and the dipole are unchecked. About a fifth of the library was added after this comparison: most of its magnets, ordered alloys and semimetals, every crystal of over 24 atoms, and those with Pr, Nd or a noble gas.", "properties": {"valence offset": {"bar": "missed, with a mean error in a change of 0.92 eV, against a bar of 0.35 and 1.76 for predicting no change", "least_change_taken_as_resolved": "0.95 eV"}, "conduction offset": {"bar": "missed, with a mean error in a change of 0.70 eV, against a bar of 0.35 and 1.42 for predicting no change", "least_change_taken_as_resolved": "0.95 eV"}}}, "known_limit": "An outer plane is only partly filled on PbTiO₃(110) (which keeps O of a plane of O₂). Such a face's bare levels may be far from a real surface's, and so may the line-up where the crystals hardly bond. The comparison with measurements didn't count these among its partly filled polar planes. Our DFT code often warns that a k-mesh, which is shifted off Γ, lacks the crystal's symmetry. For 107 bulk crystals with that warning, the HSE06 gaps were within 0.1 eV of VASP's. Its effect on the slabs is untested.", "warnings": ["Nothing tests whether the two crystals would react, or whether this interface could be grown. Other faces, endings or oxygen contents can give very different values."], "substrate": {"formula": "CuInS2", "space_group": "I-42d", "lattice_lengths_A": [5.497, 5.497, 11.102], "face": "(110)", "cells_in_the_ending": 1, "outer_planes_before_relaxing": "CuInS₂, CuInS₂ at 2.1 Å", "hse06_gap_eV": 1.19, "spin_orbit_coupling_included": true, "bare_ionisation_energy_eV": 5.83, "bare_electron_affinity_eV": 4.65}, "film": {"formula": "PbTiO3", "space_group": "Pm-3m", "lattice_lengths_A": [3.93, 3.93, 3.93], "face": "(110)", "cells_in_the_ending": 1, "outer_planes_before_relaxing": "O, PbTiO at 1.4 Å, O₂ at 2.8 Å", "hse06_gap_eV": 2.71, "spin_orbit_coupling_included": true, "bare_ionisation_energy_eV": 6.21, "bare_electron_affinity_eV": 3.5}, "fit": "2 cells of PbTiO₃(110) on 1 of CuInS₂(110), with [1-11] along [1-11], in 43.2 Å² and 118 atoms; the film is strained by −0.1% and −1.1% in the plane and +0.6% along its normal", "values": {"valence_offset_eV": -1.54, "conduction_offset_eV": -0.02, "work_of_separation_J_per_m2": 1.22, "shortest_distance_across_A": 2.2, "interface_dipole_eV": -1.17, "alignment": "between types I and II, as the two conduction edges are nearly level"}, "standard_errors": {}, "definitions": {"valence_offset_eV": "The film's valence edge less the substrate's.", "conduction_offset_eV": "The film's conduction edge less the substrate's.", "work_of_separation_J_per_m2": "The energy to part the interface into two relaxed slabs, with the film still strained.", "shortest_distance_across_A": "The shortest distance between an atom of the substrate and one of the film.", "interface_dipole_eV": "How far joining raises the film's levels against the substrate's, from where a common vacuum level puts them."}, "search": ["the learned potential PET-MAD, with D3's dispersion, relaxed 32 placings, and has a work of separation of 1.20 J/m² for this one", "CuInS₂ ends, before relaxing and in one cell of its face, in CuInS₂, CuInS₂ at 2.1 Å", "PbTiO₃ ends, before relaxing and in one cell of its face, in O, PbTiO at 1.4 Å, O₂ at 2.8 Å"], "other_endings": [], "bonding": "shortest distance across 2.20 Å (O–In, the film's atom first); contacts within 1.17 times their covalent radii and 0.7 Å of both atoms' shortest: O–In 4.6 per nm² at 2.20–2.21 Å, Pb–S 2.3 per nm² at 2.90 Å, Ti–S 4.6 per nm² at 2.95–2.96 Å", "structure": {"cell_A": [[6.777, 0.0, 0.0], [-2.318, 6.368, 0.0], [0.0, 0.0, 56.0]], "symbols": "S Cu In S S Cu In S S Cu In S S Cu In S S Cu In S S Cu In S S Cu In S S Cu In S S Cu In S S Cu In S S Cu In S S Cu In S O Pb Ti O O O Pb Ti O O O Pb Ti O O O Pb Ti O O O Pb Ti O O O Pb Ti O O O Pb Ti O O O Pb Ti O O O Pb Ti O O O Pb Ti O O O Pb Ti O O O Pb Ti O O O Pb Ti O O O Pb Ti O O", "substrate_atoms": 48, "positions_from_the_learned_potential_A": [[5.7, 0.84, 7.19], [-0.85, 2.98, 7.87], [1.35, 6.0, 7.8], [1.05, 3.77, 7.07], [4.34, 3.92, 9.14], [2.06, 3.31, 9.05], [0.07, 0.03, 9.22], [2.33, 0.98, 9.36], [1.14, 4.06, 11.04], [1.09, 6.37, 11.15], [5.59, 3.18, 11.15], [5.59, 0.7, 11.28], [2.19, 0.7, 12.99], [0.0, 0.0, 13.1], [2.23, 3.18, 13.1], [4.55, 4.07, 13.21], [5.7, 0.89, 14.93], [-1.16, 3.18, 15.04], [3.39, -0.0, 15.04], [1.03, 3.89, 15.16], [4.42, 3.89, 16.87], [2.23, 3.18, 16.99], [0.0, 0.0, 16.99], [2.32, 0.89, 17.1], [1.16, 4.07, 18.82], [3.39, -0.0, 18.93], [-1.16, 3.18, 18.93], [5.58, 0.7, 19.04], [2.19, 0.7, 20.76], [0.0, 0.0, 20.87], [2.23, 3.18, 20.87], [4.55, 4.07, 20.99], [5.7, 0.89, 22.71], [-1.16, 3.18, 22.82], [3.39, -0.0, 22.82], [1.03, 3.89, 22.93], [4.4, 3.88, 24.62], [2.23, 3.18, 24.76], [-2.31, 6.36, 24.77], [2.32, 0.91, 24.86], [1.1, 4.17, 26.49], [3.35, 0.08, 26.76], [-1.14, 3.15, 26.65], [5.6, 0.69, 26.84], [2.35, 0.91, 28.61], [-1.9, 6.23, 28.24], [1.95, 3.43, 28.68], [4.48, 4.04, 28.62], [-0.28, 2.62, 48.93], [4.3, 1.79, 47.87], [0.82, 1.86, 47.83], [2.33, 3.17, 48.01], [2.35, 0.78, 46.54], [0.05, 2.39, 46.28], [2.02, 3.4, 44.93], [3.24, 0.16, 45.06], [4.53, 1.62, 45.01], [-0.04, 2.45, 43.61], [2.24, 0.86, 43.61], [4.48, 1.65, 42.21], [1.1, 1.65, 42.21], [2.21, 3.24, 42.21], [2.23, 0.86, 40.81], [-0.04, 2.45, 40.81], [2.21, 3.24, 39.42], [3.37, 0.06, 39.42], [4.49, 1.65, 39.42], [-0.04, 2.45, 38.02], [2.24, 0.86, 38.02], [4.48, 1.65, 36.62], [1.1, 1.65, 36.62], [2.21, 3.24, 36.62], [2.26, 0.85, 35.2], [-0.0, 2.41, 35.23], [2.03, 3.35, 33.94], [3.27, 0.14, 33.78], [4.58, 1.59, 33.82], [0.11, 2.42, 32.52], [2.37, 0.72, 32.28], [4.38, 1.61, 30.52], [0.96, 1.72, 31.11], [2.53, 3.03, 30.97], [0.18, 2.71, 29.79], [1.95, 5.8, 48.93], [-0.25, 4.98, 47.87], [3.05, 5.04, 47.83], [-2.21, 6.35, 48.01], [4.58, 3.96, 46.54], [2.28, 5.57, 46.28], [6.57, 0.21, 44.93], [5.47, 3.35, 45.06], [-0.02, 4.81, 45.01], [2.19, 5.63, 43.61], [4.46, 4.04, 43.61], [-0.06, 4.84, 42.21], [3.33, 4.84, 42.21], [-0.02, 0.06, 42.21], [4.46, 4.04, 40.81], [2.19, 5.63, 40.81], [-0.02, 0.06, 39.42], [-1.18, 3.24, 39.42], [-0.06, 4.83, 39.42], [2.19, 5.63, 38.02], [4.46, 4.04, 38.02], [-0.06, 4.84, 36.62], [3.33, 4.84, 36.62], [-0.02, 0.06, 36.62], [4.49, 4.01, 35.2], [2.24, 5.62, 35.23], [6.58, 0.19, 33.94], [5.49, 3.31, 33.78], [0.03, 4.78, 33.87], [2.27, 5.51, 32.54], [4.63, 3.98, 32.3], [-0.22, 4.93, 30.93], [3.22, 4.91, 31.16], [-0.01, 0.05, 30.94], [2.04, 5.31, 29.82]], "relaxed_positions_A": [[5.7, 0.84, 7.19], [-0.85, 2.98, 7.87], [1.35, 6.0, 7.8], [1.05, 3.77, 7.07], [4.34, 3.92, 9.14], [2.06, 3.31, 9.05], [0.07, 0.03, 9.22], [2.33, 0.98, 9.36], [1.14, 4.06, 11.04], [1.09, 6.37, 11.15], [5.59, 3.18, 11.15], [5.59, 0.7, 11.28], [2.19, 0.7, 12.99], [0.0, 0.0, 13.1], [2.23, 3.18, 13.1], [4.55, 4.07, 13.21], [5.7, 0.89, 14.93], [-1.16, 3.18, 15.04], [3.39, 0.0, 15.04], [1.03, 3.89, 15.16], [4.42, 3.89, 16.87], [2.23, 3.18, 16.99], [0.0, 0.0, 16.99], [2.32, 0.89, 17.1], [1.16, 4.07, 18.82], [3.39, 0.0, 18.93], [-1.16, 3.18, 18.93], [5.58, 0.7, 19.04], [2.19, 0.7, 20.76], [0.0, 0.0, 20.87], [2.23, 3.18, 20.87], [4.55, 4.07, 20.99], [5.7, 0.89, 22.71], [-1.16, 3.18, 22.82], [3.39, 0.0, 22.82], [1.03, 3.89, 22.93], [4.41, 3.87, 24.64], [2.23, 3.19, 24.76], [-2.3, 6.35, 24.75], [2.32, 0.91, 24.88], [1.1, 4.16, 26.5], [3.36, 0.08, 26.76], [-1.14, 3.13, 26.66], [5.61, 0.67, 26.84], [2.38, 0.9, 28.65], [-1.88, 6.24, 28.22], [1.97, 3.41, 28.67], [4.49, 4.05, 28.65], [-0.28, 2.62, 48.94], [4.3, 1.79, 47.88], [0.81, 1.85, 47.84], [2.33, 3.16, 48.02], [2.35, 0.78, 46.55], [0.05, 2.39, 46.29], [2.02, 3.4, 44.94], [3.24, 0.16, 45.07], [4.53, 1.62, 45.02], [-0.05, 2.45, 43.62], [2.23, 0.86, 43.62], [4.48, 1.65, 42.22], [1.09, 1.65, 42.22], [2.21, 3.24, 42.22], [2.23, 0.86, 40.82], [-0.04, 2.45, 40.82], [2.21, 3.24, 39.43], [3.37, 0.06, 39.43], [4.48, 1.65, 39.43], [-0.05, 2.45, 38.03], [2.23, 0.86, 38.03], [4.48, 1.65, 36.63], [1.09, 1.65, 36.63], [2.21, 3.24, 36.63], [2.25, 0.85, 35.2], [-0.02, 2.41, 35.26], [2.06, 3.33, 33.93], [3.27, 0.11, 33.79], [4.57, 1.59, 33.83], [0.12, 2.4, 32.56], [2.39, 0.7, 32.27], [4.35, 1.62, 30.64], [0.97, 1.71, 31.13], [2.52, 3.02, 31.06], [0.22, 2.72, 29.82], [1.95, 5.8, 48.94], [-0.25, 4.98, 47.88], [3.04, 5.04, 47.84], [-2.22, 6.35, 48.02], [4.58, 3.96, 46.55], [2.27, 5.57, 46.29], [6.56, 0.21, 44.94], [5.47, 3.35, 45.07], [-0.02, 4.81, 45.02], [2.18, 5.63, 43.62], [4.46, 4.04, 43.62], [-0.07, 4.84, 42.22], [3.32, 4.83, 42.22], [-0.02, 0.06, 42.22], [4.46, 4.04, 40.82], [2.19, 5.63, 40.82], [-0.02, 0.06, 39.43], [-1.18, 3.24, 39.43], [-0.06, 4.83, 39.43], [2.18, 5.63, 38.03], [4.46, 4.04, 38.03], [-0.07, 4.84, 36.63], [3.32, 4.83, 36.63], [-0.02, 0.06, 36.63], [4.48, 4.02, 35.21], [2.23, 5.63, 35.26], [6.59, 0.17, 33.95], [5.51, 3.3, 33.79], [0.03, 4.77, 33.9], [2.29, 5.5, 32.58], [4.65, 3.96, 32.3], [-0.22, 4.93, 30.87], [3.22, 4.9, 31.17], [-0.01, 0.04, 30.98], [2.03, 5.26, 29.85]], "largest_force_eV_per_A": 0.011}, "run_times": ["structure search with the learned potential PET-MAD and D3 (118 atoms): 388 s on 16 vCPUs (AMD EPYC).", "r²SCAN+rVV10 potentials and edges of a bulk crystal in our DFT code, 2 runs (5 to 8 atoms): 5 to 7 s each on 16 vCPUs (AMD EPYC).", "HSE06 band edges of a bulk crystal in our DFT code, 2 runs (5 to 8 atoms): 5 to 9 s each on 16 vCPUs (AMD EPYC).", "r²SCAN+rVV10 relaxation of a slab in our DFT code, 3 runs (48 to 118 atoms): 63 to 934 s each on 16 vCPUs (AMD EPYC, Intel Xeon).", "r²SCAN+rVV10 single point of a slab in our DFT code, 3 runs (48 to 118 atoms): 43 to 192 s each on 16 vCPUs (AMD EPYC)."]}